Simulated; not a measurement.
{"formula": "Fr3CrH6", "space_group": "Fm-3m", "property": "orbital make-up of the electronic states", "method": {"name": "r²SCAN, with Löwdin's projections of the states", "program": "our DFT code", "known_error": "In our tests on 61 crystals, our DFT code and VASP agreed within 0.05 eV on a centre and 1 point on a share nine times in ten, but another choice of orbitals often changes a share by 10 to 60% of itself, and typically moves a centre by 0.1 eV, or by 0.3 for an early metal's d and 0.7 for a metal's p."}, "notes": ["Our DFT code projects the states on free atoms' orbitals, made orthogonal by Löwdin's method, and our own script averages over energy, so counts and shares are approximate.", "A shell's centre is the mean energy of the middle 80% of its filled states, over all its element's atoms, and its marks are the means around their 10% and 90% points. Its count includes its share of the bonds, so a formally empty shell has one too.", "Energies are from the valence-band top, and states are counted down to −12 eV, or −17 for Cr 3d. A shell may have gaps between its marks, so its centre is a mean and needn't be a level. Weight in a distant band can pull a mark far out, and the centre too.", "The shares of the highest filled and the lowest empty state are means over any states that are degenerate with them. Those within 0.3 eV can differ, since a flatter band nearby can outweigh that state.", "The values leave out spin–orbit coupling.", "The remaining notes are on the crystal's structure and ground state.", "Nearly all the compounds of Fr from which the hull is built are copies of like elements' compounds, so a missing competing phase is likelier than usual.", "r²SCAN can choose the wrong magnetic order, or give one to a crystal that really has none."], "caution": "Some of these results are doubtful; see the notes after them.", "structure": {"cell": {"a": 9.416}, "sites": [["Fr", "4a", 0, 0, 0], ["Fr", "8c", 0.25, 0.25, 0.25], ["Cr", "4b", 0.5, 0.5, 0.5], ["H", "24e", 0.3136, 0, 0]], "relaxed_in": "r²SCAN", "starting_structure": "a guess, made by putting other elements into another crystal's structure, with its cell estimated from like compounds, by learned potentials and a fit to DFT's volumes"}, "values": {"filled_shells": {"Cr 3d": {"electrons_per_atom": 4.8, "centre_eV": -0.59, "lower_mark_eV": -1.9, "upper_mark_eV": 0.0}, "H 1s": {"electrons_per_atom": 1.4, "centre_eV": -1.56, "lower_mark_eV": -3.9, "upper_mark_eV": -1.0}}, "shares_within_0.3_eV_of_the_valence_band_top_percent": {"Cr 3d": 99, "the rest": 1}, "shares_within_0.3_eV_of_the_conduction_band_bottom_percent": {"Cr 3d": 29, "H 1s": 2, "the rest": 69}, "shares_of_the_highest_filled_state_percent": {"Cr 3d": 99, "the rest": 1}, "shares_of_the_lowest_empty_state_percent": {"Cr 3d": 25, "the rest": 75}}, "ground_state": {"method": "r²SCAN", "program": "our DFT code", "energy_above_hull_meV_per_atom": 0, "magnetic_order": "antiferromagnetic"}, "notes_on_the_results": {"notes": ["The rest of the states lies in shells that aren't named, such as most elements' outer s, or in no orbital, as between the atoms. At the conduction-band bottom it is so large that the named shells are a poor description. Most metals' empty p shells aren't projected on, so their neighbours' counts and shares take in part of that weight.", "The remaining notes are on the crystal's structure and ground state.", "Without a U, the gap in r²SCAN of a compound with moments on an open d shell can be several times too narrow."]}, "run_times": {"this_property": ["Our DFT code, r²SCAN single point with density of states (20 atoms, 5×5×5 k-mesh, 10×10×10 k-mesh for the density of states, spin-polarised): 64 s on 16 vCPUs (Intel Xeon)."]}}